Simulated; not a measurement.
{"reaction": "Al(CH3)3 + SiHCl3 → Al(SiCl3)(CH3)2 + CH4", "what": "Silylation in the gas: the SiCl3 of SiHCl3 takes the place of CH3 on Al, and that leaves with its H.", "about": "One reaction of two uncharged molecules in the gas. The first is a precursor for atomic layer or chemical vapour deposition, a fragment of one or the product of its earlier exchanges, and the other a co-reactant, etchant, by-product or radical that it may meet. Such reactions run where doses overlap, and are only analogues of those on a surface. The reaction was listed by rule, so the same pair may react faster in another way, and its molecules may never have been made. Each is taken as a monomer, though some, such as BH3 and many of Al's, dimerise. Formulas show which atoms are joined, and no multiple bonds.", "method": {"program": "PySCF 2.15.1, in Gaussian basis sets with density fitting. Elements beyond Kr have scalar-relativistic core potentials, and lighter ones no relativity.", "search": "The learned potential OrbMol-v2 searched each molecule's shapes, conformers and spins. It sought the path from random guesses with the bonds half made, and by drawing the free molecules together, and followed each saddle down on both sides. Isomers of one complex are taken to interconvert freely.", "structures": "The lowest few forms of each molecule and the lowest path's saddles were relaxed in ωB97X-D3(BJ), in def2-TZVP with def2-SVP on C and H. So were that path's intermediates, and the reactants' complex and the deepest one where the potential binds them by over 34 kJ/mol, in one whole spin. That functional also gave the harmonic vibrations (by finite differences), the dipoles, the Mayer bond orders and the Hirshfeld charges, whose free atoms are spherical, spin-restricted Hartree–Fock ones.", "energies": "Single points on those structures in def2-TZVPD, with no counterpoise correction. ωB97M-V is the main method, and each molecule has the spin that is lowest in it. Open shells are unrestricted, and so is a singlet saddle, pair's complex or molecule with a partly filled d shell, where ωB97X-D3(BJ) finds that lower. Those states were tested for stability only in that functional, from which the others start. The d⁰ molecules of Cr, Ru and Os were tested too, unless a doubt says otherwise, but are taken as open shells only where all four functionals prefer that by 8 kJ/mol or more, since exact exchange favours it. Other singlet molecules are restricted and untested. r²SCAN has no exact exchange, and usually puts barriers too low. Spin–orbit coupling is left out, but for the levels of free O, OH and halogen atoms, which are from separate first-order PBE0 runs in our DFT code.", "CCSD(T)": "On restricted Hartree–Fock orbitals with a frozen core, in def2-TZVPP, plus MP2's change on going to def2-QZVPP. It isn't extrapolated to a complete basis. Transition metals' outer s and p shells, and the d shells of Ga to Br and In to I, are correlated in these valence bases with no counterpoise correction, which overbinds their saddles and complexes (by up to 26 kJ/mol, or 39%, in a few tests in MP2).", "thermal_terms": "Ideal gases at 1 bar, of rigid rotors with unscaled harmonic vibrations, each in one conformer. The entropy of modes under about 100 cm⁻¹ is damped by Grimme's formula. All the methods share these terms.", "rates": "Transition-state theory from the free reactants over each saddle, with Eckart's tunnelling. That is in series with their meeting, as hard spheres 5 Å across, and with the products' parting, by detailed balance with such a meeting (or for a single product, with its falling apart at kT/h). They're forward rates, in the limit of high pressure, with any complex in a steady state. An error of 10 kJ/mol changes one eightfold at 300 °C. The shared entropies' error can be tenfold too, and isn't in the spread."}, "known_errors": ["Against measurements on small molecules, ωB97M-V missed three of our five marks. Its reaction enthalpies are off by 7 kJ/mol on average (8%) in 27 cases with no transition metal, which passed, and by 20 (24%) in 14 with one, which missed. Its 16 rates of abstraction are off threefold on average, which passed. Its 12 other rates are off twentyfold, and their changes between like cases by 106%, which missed. The worst are its only two of transition metals: Ti(NMe2)4 with NH3 is ten million times too slow, for no known reason, and Fe(CO)4 with H2, which changes spin, 20,000 times too fast. Its 20 activation energies are off by 7 kJ/mol (42%), which missed. In that order CCSD(T), which lacks that Ti case, is off by 6%, 16%, elevenfold, eightfold and 21%. Four more cases have no calculated rate. Nearly all the rates are of silanes and germanes, and none is of Mo, W, Ru, Rh or Ir, nor of an exchange between centres, a silylation, an addition to an oxo or a transfer of O.", "In 47 random cases with a rate, most of them small, a separate search from other random starts gave one over ten times higher in 1 (2%), by 300,000 times, and over ten times lower in 2.", "DFT refines only the potential's lowest saddle for a stage, unless that fails. "], "molecules": {"Al(CH3)3": {"spin": "singlet", "reacting_bonds": ["Al–C 1.96 Å, order 1.05"], "dipole_D": 0.01, "symmetry_number": 6}, "SiHCl3": {"spin": "singlet", "reacting_bonds": ["H–Si 1.47 Å, order 0.94"], "dipole_D": 0.83, "symmetry_number": 3}, "Al(SiCl3)(CH3)2": {"spin": "singlet", "reacting_bonds": ["Al–Si 2.44 Å, order 0.79"], "charges_e": ["Al +0.52"], "dipole_D": 3.38, "symmetry_number": 2}, "CH4": {"spin": "singlet", "reacting_bonds": ["H–C 1.10 Å, order 1.00"], "dipole_D": 0.0, "symmetry_number": 12}}, "reaction_enthalpy_at_298_K_kJ_mol": {"ωB97M-V": -11.1, "PW6B95-D3(BJ)": -23.2, "PBE0-D3(BJ)": -26.8, "r²SCAN-D4": -18.5, "CCSD(T)": -14.2, "range": "15.7 kJ/mol, 84% of their mean size", "signs": "agree"}, "of_which_zero_point_kJ_mol": 4.6, "reaction_entropy_at_298_K_J_mol_K": -15.4, "ωB97M-V_reaction_free_energy_at_1_bar_kJ_mol": {"100 °C": -4.6, "200 °C": -2.0, "300 °C": 0.9, "400 °C": 3.9}, "paths": [{"whole_spin": "singlet", "tries": 192, "path": "The lowest found. A lower one may exist.", "stages": [{"imaginary_mode_cm-1": "1307i", "enthalpy_over_the_free_reactants_at_298_K_kJ_mol": {"ωB97M-V": 120.6, "PW6B95-D3(BJ)": 105.3, "PBE0-D3(BJ)": 89.3, "r²SCAN-D4": 89.7, "CCSD(T)": 125.3, "range": "36.0 kJ/mol, 34% of their mean size", "signs": "agree"}, "of_which_zero_point_kJ_mol": 1.2, "entropy_at_298_K_J_mol_K": -162.1, "parting": ["Al–C 2.10 Å, order 0.68", "H–Si 1.82 Å, order 0.42"], "forming": ["Al–Si 2.65 Å, order 0.33", "H–C 1.52 Å, order 0.31"], "other_bonds_between_the_two": ["Al–H 1.68 Å, order 0.26"], "charge_on_the_first_reactants_atoms_e": 0.07, "structure_Å": "Al 0.00 0.00 0.00; C 1.20 1.47 -0.41; H 1.06 1.82 -1.45; H 1.03 2.33 0.25; H 2.25 1.17 -0.30; C 0.04 -1.44 -1.53; H -0.68 -2.27 -1.52; H 0.99 -1.83 -1.13; H 0.23 -1.13 -2.57; C -0.60 -0.79 1.67; H 0.17 -1.46 2.10; H -0.84 -0.03 2.42; H -1.51 -1.40 1.51; Cl -2.30 1.85 -2.82; Si -2.29 0.90 -1.00; H -1.01 -0.37 -1.28; Cl -2.47 2.35 0.44; Cl -3.97 -0.27 -0.90"}]}], "rates": {"°C": [100, 200, 300, 400], "log10_rate_constant_cm3_per_molecule_and_s": {"ωB97M-V": [-31.2, -27.8, -25.5, -23.8], "PW6B95-D3(BJ)": [-29.1, -26.1, -24.1, -22.6], "PBE0-D3(BJ)": [-26.9, -24.4, -22.6, -21.4], "r²SCAN-D4": [-26.9, -24.4, -22.7, -21.4], "CCSD(T)": [-31.9, -28.3, -25.9, -24.2], "range": [5.0, 3.9, 3.3, 2.8]}, "ωB97M-V_log10_chance_per_collision": [-21.8, -18.4, -16.1, -14.4], "ωB97M-V_limited_at_300_°C_by": "a saddle", "ωB97M-V_tunnelling_factor_at_the_highest_saddle": [3.8, 2.1, 1.6, 1.4]}, "run_times": ["search over shapes, conformers and spins, with the learned potential OrbMol-v2, 4 runs (5 to 13 atoms): 9 to 26 s each on 4 vCPUs (AMD EPYC, Intel Xeon).", "ωB97X-D3(BJ) relaxations and vibrations, and single points in four functionals, in PySCF, 2 runs (5 to 13 atoms): 15 to 320 s each on 4 vCPUs (AMD EPYC).", "ωB97X-D3(BJ) relaxations and vibrations, and single points in four functionals, in PySCF, 2 runs (5 to 13 atoms): 83 to 745 s each on 8 vCPUs (AMD EPYC, Intel Xeon).", "search for a reaction's path, with the learned potential OrbMol-v2, 2 runs (18 atoms): 381 to 1,023 s each on 16 vCPUs (AMD EPYC).", "ωB97X-D3(BJ) saddle search and vibrations, and single points in four functionals, in PySCF (18 atoms): 1,186 s on 8 vCPUs (AMD EPYC).", "CCSD(T) in a triple-zeta basis, and MP2 in that and a quadruple-zeta one, in PySCF (18 atoms): 2,261 s on 32 vCPUs (AMD EPYC).", "CCSD(T) in a triple-zeta basis, and MP2 in that and a quadruple-zeta one, in PySCF (13 atoms): 398 s on 8 vCPUs (AMD EPYC).", "CCSD(T) in a triple-zeta basis, and MP2 in that and a quadruple-zeta one, in PySCF, 2 runs (5 atoms): 7 to 143 s each on 4 vCPUs (AMD EPYC).", "CCSD(T) in a triple-zeta basis, and MP2 in that and a quadruple-zeta one, in PySCF (13 atoms): 1,254 s on 16 vCPUs (Intel Xeon)."]}